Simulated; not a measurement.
{"series": "Interstitials at the coherent twin boundary on (1 1 1) in zinc-blende GaAs", "what_changes": "the guest", "about": "These values are gathered from the members' own records, and the series may have further members that aren't given here. A pair of members is compared in the methods that have both. The methods disagree on it if two put it in opposite orders, each by more than any stated margin, and it's otherwise too close to tell if one is within that margin. Signs are counted likewise. A percentage is null where the mean size is within the margin. Agreement between methods doesn't show that they're right.", "quantities": [{"quantity": "the segregation energy on the lowest site found in the fault's own layers, in eV", "methods_and_checks": [{"for": ["interstitial H, at a charge of +1", "interstitial Li, at a charge of +1", "interstitial Na, at a charge of +1", "interstitial Cu, at a charge of +1"], "about": "Each energy is against a site far from the fault, and is negative where the fault binds the guest. The fault is polar: in r²SCAN an electron's potential energy steps by +0.001 eV across it, as the height rises towards the cation face. So a positive guest lies 0.001 eV higher anywhere below the fault, until free carriers screen the step. Its energies are shifted to count from the crystal on the other side, with the repeated cell's own field taken out. Every method takes r²SCAN's step, so they agree more than they otherwise would. r²SCAN relaxed a member in VASP 6.6.1, with plane waves and PAW, and any other functional is a single point on that structure, scaled to its own volume but for HSE06, which had one k-point and adds r²SCAN's change from that to its mesh. No segregation energy has been checked against a measurement. Any checks and tests that are quoted were made in another program, our DFT code, on like cells. On 33 cases in semiconductors, the two programs' segregation energies differed on average by 0.005 eV (2%) in r²SCAN and 0.004 (2%) in HSE06, and at most by 0.04 of 1.5 eV."}, {"for": ["interstitial He, neutral"], "about": "Each energy is against a site far from the fault, and is negative where the fault binds the guest. r²SCAN relaxed a member in VASP 6.6.1, with plane waves and PAW, and any other functional is a single point on that structure, scaled to its own volume but for HSE06, which had one k-point and adds r²SCAN's change from that to its mesh. No segregation energy has been checked against a measurement. Any checks and tests that are quoted were made in another program, our DFT code, on like cells. On 33 cases in semiconductors, the two programs' segregation energies differed on average by 0.005 eV (2%) in r²SCAN and 0.004 (2%) in HSE06, and at most by 0.04 of 1.5 eV."}], "members": [{"member": "interstitial H, at a charge of +1", "r2SCAN": -0.055, "HSE06": -0.052, "PBEsol": -0.058}, {"member": "interstitial He, neutral", "r2SCAN": -0.192, "HSE06": -0.206, "PBEsol": -0.176}, {"member": "interstitial Li, at a charge of +1", "r2SCAN": -0.014, "HSE06": -0.007, "PBEsol": -0.044}, {"member": "interstitial Na, at a charge of +1", "r2SCAN": -0.434, "HSE06": -0.438, "PBEsol": -0.418}, {"member": "interstitial Cu, at a charge of +1", "r2SCAN": -0.05, "HSE06": 0.039, "PBEsol": 0.001}], "agreement": {"margin": 0.01, "all methods": {"on_each_member's_sign": {"agree": 3, "disagree": 1, "too_close_to_tell": 1}, "on_each_pair's_order": {"agree": 8, "disagree": 1, "too_close_to_tell": 1}}, "HSE06 against r2SCAN": {"on_each_member's_sign": {"agree": 3, "disagree": 1, "too_close_to_tell": 1}, "on_each_pair's_order": {"agree": 8, "disagree": 1, "too_close_to_tell": 1}, "mean_difference": 0.0162, "mean_absolute_difference_as_percent_of_the_mean_size": 15.7, "mean_absolute_difference_in_changes_between_members_as_percent_of_their_mean_size": 22.1}, "PBEsol against r2SCAN": {"on_each_member's_sign": {"agree": 4, "disagree": 0, "too_close_to_tell": 1}, "on_each_pair's_order": {"agree": 8, "disagree": 1, "too_close_to_tell": 1}, "mean_difference": 0.01, "mean_absolute_difference_as_percent_of_the_mean_size": 15.6, "mean_absolute_difference_in_changes_between_members_as_percent_of_their_mean_size": 18.4}}}]}